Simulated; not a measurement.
{"reaction": "InCl3 + In(CH3)3 → In(CH3)Cl2 + In(CH3)2Cl", "what": "Exchange of ligands in the gas: Cl on In changes places with CH3 on the In of In(CH3)3.", "about": "One reaction of two uncharged molecules in the gas. The first is a precursor for atomic layer or chemical vapour deposition, a fragment of one or the product of its earlier exchanges, and the other a co-reactant, etchant, by-product or radical that it may meet. Such reactions run where doses overlap, and are only analogues of those on a surface. The reaction was listed by rule, so the same pair may react faster in another way, and its molecules may never have been made. Each is taken as a monomer, though some, such as BH3 and many of Al's, dimerise. Formulas show which atoms are joined, and no multiple bonds.", "method": {"program": "PySCF 2.15.1, in Gaussian basis sets with density fitting. Elements beyond Kr have scalar-relativistic core potentials, and lighter ones no relativity.", "search": "The learned potential OrbMol-v2 searched each molecule's shapes, conformers and spins. It sought the path from random guesses with the bonds half made, and by drawing the free molecules together, and followed each saddle down on both sides. Isomers of one complex are taken to interconvert freely.", "structures": "The lowest few forms of each molecule and the lowest path's saddles were relaxed in ωB97X-D3(BJ), in def2-TZVP with def2-SVP on C and H. So were that path's intermediates, and the reactants' complex and the deepest one where the potential binds them by over 34 kJ/mol, in one whole spin. That functional also gave the harmonic vibrations (by finite differences), the dipoles, the Mayer bond orders and the Hirshfeld charges, whose free atoms are spherical, spin-restricted Hartree–Fock ones.", "energies": "Single points on those structures in def2-TZVPD, with no counterpoise correction. ωB97M-V is the main method, and each molecule has the spin that is lowest in it. Open shells are unrestricted, and so is a singlet saddle, pair's complex or molecule with a partly filled d shell, where ωB97X-D3(BJ) finds that lower. Those states were tested for stability only in that functional, from which the others start. The d⁰ molecules of Cr, Ru and Os were tested too, unless a doubt says otherwise, but are taken as open shells only where all four functionals prefer that by 8 kJ/mol or more, since exact exchange favours it. Other singlet molecules are restricted and untested. r²SCAN has no exact exchange, and usually puts barriers too low. Spin–orbit coupling is left out, but for the levels of free O, OH and halogen atoms, which are from separate first-order PBE0 runs in our DFT code.", "CCSD(T)": "On restricted Hartree–Fock orbitals with a frozen core, in def2-TZVPP, plus MP2's change on going to def2-QZVPP. It isn't extrapolated to a complete basis. Transition metals' outer s and p shells, and the d shells of Ga to Br and In to I, are correlated in these valence bases with no counterpoise correction, which overbinds their saddles and complexes (by up to 26 kJ/mol, or 39%, in a few tests in MP2).", "thermal_terms": "Ideal gases at 1 bar, of rigid rotors with unscaled harmonic vibrations, each in one conformer. The entropy of modes under about 100 cm⁻¹ is damped by Grimme's formula. All the methods share these terms.", "rates": "Transition-state theory from the free reactants over each saddle, with Eckart's tunnelling. That is in series with their meeting, as hard spheres 5 Å across, and with the products' parting, by detailed balance with such a meeting (or for a single product, with its falling apart at kT/h). They're forward rates, in the limit of high pressure, with any complex in a steady state. An error of 10 kJ/mol changes one eightfold at 300 °C. The shared entropies' error can be tenfold too, and isn't in the spread."}, "known_errors": ["Against measurements on small molecules, ωB97M-V missed three of our five marks. Its reaction enthalpies are off by 7 kJ/mol on average (8%) in 27 cases with no transition metal, which passed, and by 20 (24%) in 14 with one, which missed. Its 16 rates of abstraction are off threefold on average, which passed. Its 12 other rates are off twentyfold, and their changes between like cases by 106%, which missed. The worst are its only two of transition metals: Ti(NMe2)4 with NH3 is ten million times too slow, for no known reason, and Fe(CO)4 with H2, which changes spin, 20,000 times too fast. Its 20 activation energies are off by 7 kJ/mol (42%), which missed. In that order CCSD(T), which lacks that Ti case, is off by 6%, 16%, elevenfold, eightfold and 21%. Four more cases have no calculated rate. Nearly all the rates are of silanes and germanes, and none is of Mo, W, Ru, Rh or Ir, nor of an exchange between centres, a silylation, an addition to an oxo or a transfer of O.", "In 47 random cases with a rate, most of them small, a separate search from other random starts gave one over ten times higher in 1 (2%), by 300,000 times, and over ten times lower in 2.", "DFT refines only the potential's lowest saddle for a stage, unless that fails. "], "molecules": {"InCl3": {"spin": "singlet", "reacting_bonds": ["In–Cl 2.28 Å, order 1.06"], "charges_e": ["In +0.67"], "dipole_D": 0.01, "symmetry_number": 6}, "In(CH3)3": {"spin": "singlet", "reacting_bonds": ["In–C 2.15 Å, order 1.03"], "charges_e": ["In +0.60"], "dipole_D": 0.01, "symmetry_number": 6}, "In(CH3)Cl2": {"spin": "singlet", "reacting_bonds": ["In–C 2.11 Å, order 1.08"], "charges_e": ["In +0.64"], "dipole_D": 3.75, "symmetry_number": 2}, "In(CH3)2Cl": {"spin": "singlet", "reacting_bonds": ["In–Cl 2.36 Å, order 0.92"], "charges_e": ["In +0.62"], "dipole_D": 3.84, "symmetry_number": 2}}, "reaction_enthalpy_at_298_K_kJ_mol": {"ωB97M-V": -61.5, "PW6B95-D3(BJ)": -64.1, "PBE0-D3(BJ)": -64.0, "r²SCAN-D4": -66.4, "CCSD(T)": -60.4, "range": "6.0 kJ/mol, 9% of their mean size", "signs": "agree"}, "of_which_zero_point_kJ_mol": 3.7, "reaction_entropy_at_298_K_J_mol_K": 6.1, "ωB97M-V_reaction_free_energy_at_1_bar_kJ_mol": {"100 °C": -63.8, "200 °C": -64.5, "300 °C": -65.1, "400 °C": -65.7}, "paths": [{"whole_spin": "singlet", "tries": 64, "path": "The lowest found. A lower one may exist.", "stages": [{"no_barrier": "On the potential the free reactants can fall together into the products' complex with no barrier. ωB97X-D3(BJ) single points at 23 places on that approach, from +2 to -160 kJ/mol over those molecules in their lowest spins, show none over 4 kJ/mol, though one between two of them wouldn't show, and that functional and basis tend to bind more than ωB97M-V does."}], "lowest_complexes_found": [{"what": "the products' complex", "enthalpy_over_the_free_reactants_at_298_K_kJ_mol": {"ωB97M-V": -197.1, "PW6B95-D3(BJ)": -194.1, "PBE0-D3(BJ)": -196.4, "r²SCAN-D4": -203.1, "range": "9.0 kJ/mol, 5% of their mean size", "signs": "agree"}, "entropy_at_298_K_J_mol_K": -172.9, "parting": ["In–Cl 2.48 Å, order 0.54", "In–C 5.29 Å, order 0.00"], "forming": ["In–C 2.12 Å, order 1.09", "In–Cl 2.59 Å, order 0.45"], "other_bonds_between_the_two": ["Cl–In 2.59 Å, order 0.45"], "charge_on_the_first_reactants_atoms_e": -0.16}]}], "rates": {"no_saddle": "The methods enter only by the reaction's free energy, so their agreement says nothing of the rate's error.", "°C": [100, 200, 300, 400], "log10_rate_constant_cm3_per_molecule_and_s": {"hard spheres": [-9.6, -9.6, -9.5, -9.5]}, "ωB97M-V_log10_chance_per_collision": [0.0, 0.0, 0.0, 0.0], "ωB97M-V_limited_at_300_°C_by": "the reactants' meeting, so this is only a ceiling, and the need to line up can make the real rate far lower"}, "doubts": ["Some of these results are doubtful; see the notes after them."], "notes_on_the_results": {"doubts": ["At 100 °C and 1 bar a complex's free energy in ωB97M-V is 68 kJ/mol under both the free reactants' and the products'. So once collisions have cooled it the pair can be held there, and the products may come far more slowly than this rate, which counts only free reactants."]}, "run_times": ["search over shapes, conformers and spins, with the learned potential OrbMol-v2, 4 runs (4 to 13 atoms): 13 to 24 s each on 4 vCPUs (AMD EPYC).", "ωB97X-D3(BJ) relaxations and vibrations, and single points in four functionals, in PySCF, 2 runs (4 to 7 atoms): 74 s each on 8 vCPUs (AMD EPYC).", "ωB97X-D3(BJ) relaxations and vibrations, and single points in four functionals, in PySCF, 2 runs (10 to 13 atoms): 224 to 356 s each on 4 vCPUs (AMD EPYC).", "search for a reaction's path, with the learned potential OrbMol-v2 (17 atoms): 530 s on 16 vCPUs (AMD EPYC).", "ωB97X-D3(BJ) single points along a path, in PySCF (17 atoms): 940 s on 8 vCPUs (AMD EPYC).", "ωB97X-D3(BJ) relaxation of a complex, its vibrations, and single points in four functionals, in PySCF (17 atoms): 1,117 s on 8 vCPUs (AMD EPYC).", "CCSD(T) in a triple-zeta basis, and MP2 in that and a quadruple-zeta one, in PySCF, 4 runs (4 to 13 atoms): 120 to 517 s each on 8 vCPUs (AMD EPYC)."]}